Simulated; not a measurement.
{"formula": "Cm(CN2)F", "space_group": "Cmcm", "property": "effective masses", "method": {"name": "r²SCAN without spin–orbit coupling or phonons, as the bare bands' conductivity masses, averaged over each edge's carriers at 300 K", "program": "The DFT code and BoltzTraP2 26.3.1", "known_error": "We have no test on magnets or on f bands, whose masses depend strongly on the functional."}, "notes": ["A carrier's mass is the harmonic mean over directions.", "The distance to the next band is the least at one k-point, among the states within 0.1 eV of the edge.", "The masses are averaged over magnetic domains.", "The moments are held in their order, which a real crystal may have lost at 300 K. Another order, even of nearly the same energy, can halve or double a heavy mass.", "In reality an actinide's 5f bands are much changed by spin–orbit coupling and by correlation, which are left out, so the figures for any edge that is made of them are only a rough guide.", "The remaining notes are on the crystal's structure and ground state.", "Nearly all the compounds of Cm from which the hull is built are copies of like elements' compounds, so a missing competing phase is likelier than usual.", "The gap in r²SCAN is typically 20 to 30% too narrow, by our tests.", "r²SCAN can choose the wrong magnetic order, or give one to a crystal that really has none."], "values": {"electron_mass_mₑ": 1.4, "electron_masses_by_direction_mₑ": {"along b": 1.2, "along c": 1.2, "along a": 2.4}, "electron_density_of_states_mass_mₑ": 1.4, "effective_density_of_conduction_states_at_300_K_per_cm3": 4.2e+19, "distance_to_the_next_conduction_band_of_its_spin_eV": 0.31, "hole_mass_mₑ": 1.2, "hole_masses_by_direction_mₑ": {"along b": 0.78, "along c": 1.1, "along a": 3.5}, "hole_density_of_states_mass_mₑ": 1.3, "effective_density_of_valence_states_at_300_K_per_cm3": 3.9e+19, "distance_to_the_next_valence_band_of_its_spin_eV": 0.3}, "structure": {"cell": {"a": 3.696, "b": 8.777, "c": 7.62}, "sites": [["Cm", "4c", 0, 0.275, 0.25], ["C", "4a", 0, 0, 0], ["N", "8f", 0, 0.1314, 0.5525], ["F", "4c", 0, 0.5882, 0.25]], "relaxed_in": "r²SCAN", "starting_structure": "a guess, made by putting other elements into another crystal's structure, with its cell estimated from like compounds, by learned potentials and a fit to DFT's volumes"}, "ground_state": {"method": "r²SCAN", "program": "dft", "energy_above_hull_meV_per_atom": 0, "magnetic_order": "antiferromagnetic"}, "notes_on_the_results": {"notes": ["The magnetic cell is twice as large as the crystal's primitive cell. That folds the bands, so the next band can be the same one, brought from another wavevector."]}, "run_times": {"this_property": ["r²SCAN single point with band energies, 5 runs (20 atoms, 192 k-points, spin-polarised): from 41 s (bands at 70 k-points) to 2.0 min (bands at 320 k-points) on 16 vCPUs (Intel Xeon), summing to 7.3 min.", "BoltzTraP2, band interpolation and Boltzmann transport (20 atoms, 18 bands, 500 irreducible k-points): 8 s on 4 vCPUs (AMD EPYC).", "Together these used 2.0 vCPU-hours."]}}